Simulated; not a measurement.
{"formula": "Fr2Ga2Sb2O7", "space_group": "P-3m1", "property": "Bader charges", "method": {"name": "r²SCAN, with Bader's analysis of the density", "program": "our DFT code", "known_error": "In our tests on over 100 crystals, our DFT code's and VASP's mean charges of an element differed by 0.01 e in the median, and by about 0.3 e at most, in perchlorates, where our DFT code's match a calculation with all the electrons."}, "notes": ["Sites are numbered by element in the order of the structure's list, and are given only where an element's atoms differ by 0.05 e or more.", "A Bader charge is not an oxidation state: in a salt it's usually smaller, and in an alloy it also counts how the atoms share the space.", "Our own script averages the atoms' charges, and gives any maximum of the density on a bond between two like atoms of a non-metal or metalloid to those atoms.", "The values leave out spin–orbit coupling.", "The remaining notes are on the crystal's structure and ground state.", "Nearly all the compounds of Fr from which the hull is built are copies of like elements' compounds, so a missing competing phase is likelier than usual.", "The gap in r²SCAN is typically 20 to 30% too narrow, by our tests."], "structure": {"cell": {"a": 5.831, "c": 9.407}, "sites": [["Fr", "2d", "1/3", "2/3", 0.3992], ["Ga", "2c", 0, 0, 0.1893], ["Sb", "2d", "1/3", "2/3", 0.8507], ["O", "1a", 0, 0, 0], ["O", "6i", 0.1708, 0.8292, 0.7369]], "relaxed_in": "r²SCAN", "starting_structure": "a guess, made by putting other elements into another crystal's structure, with its cell estimated from like compounds, by learned potentials and a fit to DFT's volumes"}, "values": {"mean_charges_e": {"Fr": 0.88, "Ga": 1.96, "Sb": 1.84, "O": -1.34}, "charges_of_unlike_sites_e": {"O1": -1.39, "O2": -1.33}, "mean_basin_volumes_Å3": {"Fr": 38.1, "Ga": 9.2, "Sb": 27.9, "O": 17.4}}, "ground_state": {"method": "r²SCAN", "program": "our DFT code", "energy_above_hull_meV_per_atom": 0, "magnetic_order": "none"}, "run_times": {"this_property": ["Our DFT code, r²SCAN single point with Bader charges (13 atoms, 196 k-points): 43 s on 4 vCPUs (Intel Xeon)."]}}